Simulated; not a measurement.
{"film": "amorphous In–Zn oxide (In:Zn = 5:1)", "defect": "one Cl in place of an O", "series": "Cl atoms in place of O in amorphous In–Zn oxide (In:Zn = 5:1), from site to site", "method": "Plane-wave PAW DFT in our DFT code, at the one k-point (¼, ¼, ¼) and at the film's own fixed lattice. r²SCAN found the structures, with the middle of a smooth cutoff at 330 eV in the searches and then at 540 eV. HSE06, DD-PBE0 and HISS are single points at those structures, at 510 eV. DD-PBE0 has 1/ε∞ = 0.244 of exact exchange, by the film's calculated ε∞, and HISS is a double range-separated hybrid. An even number of electrons was relaxed without spin, and then tested for a lower magnetic state in r²SCAN, but not in the hybrids. \"HSE06, relaxed\" is no single point, but has each structure converged again in HSE06. At each charge DFT relaxed starting structures about the site. Where a first round of those gave a form of the wanted sort, with an even number of electrons, a learned potential proposed more. The lowest form of that sort was taken, which needn't be the lowest in the cell. Where hops were searched, it then settled, step by step, into any lower minimum that it reaches with its charge kept, either over less than 0.2 eV or, if that minimum is no hop away, by a way no higher than its lowest hop. The film wasn't annealed about it. At +1 it's the ion Cl⁻ at the chosen O's site, or within 2.5 Å of it. At −1, r²SCAN searched for a form that traps two further electrons on metals, of which one lies within 4.2 Å of that site or of the ion. Where there is none, or the level (+1/−1) lies over the conduction edge, it's a shallow donor as far as this search shows, and any such trap is at most metastable. Its starts had the ion at or beside its site, so that form and level are for an ion that has had no time to diffuse away. Parting into a neutral vacancy and a distant ion is often lower, and is estimated apart, where both were calculated. That adds the vacancy's formation energy to that of the added ion that is its cell's lowest in r²SCAN, with no interaction or barrier. Charge 0 wasn't searched, since all three traps of one electron that we tested gave it to the band in a larger cell. A hop moves the defect by over 1.5 Å, or changes which anions are bonded to each other. It keeps its charge all the way, and in r²SCAN has a barrier back of at least 0.15 eV. Ways on which the charge leaves for a band weren't aimed at, and don't count. A move of under 2.5 Å counts only if the ion both loses a metal and gains one. Changing places with an O was hardly searched. A hop may only cross the void that it's in, and leaving that can take several times as much, so the lowest doesn't show how mobile it is. Its hops were aimed at places between the film's atoms. Most leave its own site vacant, though an O may move in. Those by way of a second vacancy, which may be far lower, weren't searched. A hop's barrier is r²SCAN's highest saddle over the start, with no zero-point energy or correction for images. Where it has several, those within 0.1 eV of that one were tested too, and some lower ones, as where its prefactor is large. Its rate adds the waiting time over any of them that lengthens the wait by a quarter or more in some method. An untested one may still be the slowest. A rate is along that one way, and counts no time in any minimum but the start. A hop's end may fall further. A single hop may be undone, so these aren't the activation energies of diffusion. Climbing-image nudged elastic bands (NEBs) ran towards the likeliest neighbouring minima. A saddle was sought at each hump, and any that converged was relaxed down both sides, until saddles, or NEBs with no hump, joined the two ends, or a few rounds had run. The lowest hops found are given, with each sort of end in turn. Rates are from harmonic transition-state theory with quantum modes and no thermal expansion, times Skodje and Truhlar's tunnelling factor for a parabolic barrier. A prefactor is one saddle's rate divided by exp(−barrier/kT), so it includes the zero-point energy, which the barrier leaves out. Every method's rate has r²SCAN's prefactor, in which any other mode within 15 cm⁻¹ of zero counts as 15. The modes are the whole cell's, at the lower cutoff. Structures and charges are r²SCAN's. A way that was still unjoined after a few rounds of NEBs was dropped, unless those put it under every joined hop, in which case more were run. In, Ga and Zn count as bonded to O, F or N within 2.65, 2.35 and 2.5 Å, and to Cl within 0.35 more. Two anions are bonded within 2.1 Å, or 2.3 with Cl. A metal's count of O leaves out an added O₂. Its bond to O is broken or made if it passes that length by 0.15 Å on both sides.", "film's_making": "The film is modelled by 7 cubic, periodic and stoichiometric cells of 174 atoms, with no surface and no hydrogen of their own. A learned potential cooled each from a melt, at 30 K/ps from 1,900 to 700 K, at no pressure. Most compositions were cooled more slowly, but those like this one then tend to crystallise. 1 more of this film's cells was dropped for beginning to crystallise. r²SCAN relaxed the cells to zero pressure, though a cube keeps a shear stress of about 1 GPa, and aged them: it put a vacancy (neutral, and +2) or a proton at each O, or a hydride beside each metal atom, relaxed, undid that and relaxed again, and kept any form that was over 0.04 eV lower with no O–O or metal–metal bond. A wider search can still find lower ones. A sputtered or ALD film isn't made so, and its structure may differ.", "known_errors": "At 14 sites of seven such defects in two compositions, r²SCAN's search was repeated with about twice the starts and paths. Two, of F and Cl in an O's place, found lower starts and hadn't ended. Of the others' 14 lowest barriers, eight stayed within 0.05 eV, and six fell, by 3 to 23%, so a lower hop is often missed. Converged again in cells four times as large, in r²SCAN at the lower cutoff, 13 barriers moved by 0.06 eV (root mean square; 4% of their mean), and one of them by about 20%. Another, which moves 26 atoms, didn't converge there. At the same structures, 94 r²SCAN barriers, none of them O₂'s, differed in VASP by 0.05 eV (root mean square; 4% of their mean), and the oxide ion's by 9%. Against the RPA at the same structures, 131 barriers of F, Cl, N₂ and the oxide ion differed by 8% in r²SCAN, 4% in HSE06, 5% in DD-PBE0 and 14% in HISS (root mean squares, over their mean of 1.3 eV). These defects' prefactors weren't tested, and nor was the harmonic approximation.", "lab_check": "We know of no measured barrier or rate that is surely this defect's, so these values are unchecked.", "cell": {"atoms": "In60 Zn12 O102", "side_Å": 13.31, "film's_density_g/cm³": 6.63}, "site": "cell 2, site 81 (In3), an O that was chosen at random, apart from its cell's others", "charges": [{"charge": "+1", "start": {"it_is": "a chloride ion", "its_anions": [{"atom": "Cl", "its_metals_(and_how_many_O_each_has)": "In at 2.56 Å (4 O), In at 2.59 Å (4 O), In at 2.69 Å (5 O)", "Bader_charge_e": -0.65}]}, "search": "18 relaxations at neighbouring places, 19 NEBs and 11 saddles, some of which may be the same", "hops": [{"hop": "Cl moves to another place", "its_move_Å": 1.59, "its_metals": {"kept": "In", "lost": "In2", "gained": "In2"}, "from_its_site_at_the_start_and_the_end_Å": [0.7, 2.2], "an_O_ends_within_1_Å_of_where_it_was": false, "saddles_on_the_way": 3, "film's_change": {"furthest_move": "O by 2.15 Å", "move_over_0.5_Å": "10 O, 3 In, 1 Cl and 2 Zn", "bonds_broken": "8 In–O and 4 Zn–O", "bonds_made": "14 In–O and 3 Zn–O"}, "saddle": {"its_unstable_mode_moves_most": "O", "its_anions": [{"atom": "Cl", "its_metals_(and_how_many_O_each_has)": "In at 2.63 Å (4 O), In at 2.79 Å (5 O), In at 2.83 Å (5 O), In at 2.96 Å (5 O), In at 2.98 Å (5 O)", "Bader_charge_e": -0.69}], "moving_O's_metals": "In at 2.09 Å (4 O), In at 2.13 Å (5 O), In at 2.46 Å (5 O)", "atoms_within_3.5_Å_of_the_moving_O_xyz": "O 0.00 0.00 0.00; In -0.91 -0.68 -1.75; In -0.12 2.10 0.35; In -1.97 -0.04 1.47; O -0.58 1.32 2.31; In 2.57 -0.64 0.83; O -0.45 -2.67 -1.20; Cl -2.43 1.37 -1.11; O 1.22 -2.20 1.73; In -0.56 -2.93 0.87; O -1.80 -1.95 2.21", "imaginary_wavenumber_cm⁻¹": 76}, "end": {"it_is": "a chloride ion", "its_anions": [{"atom": "Cl", "its_metals_(and_how_many_O_each_has)": "In at 2.65 Å (5 O), In at 2.76 Å (5 O), In at 2.85 Å (5 O)", "Bader_charge_e": -0.7}]}, "end_over_the_start_eV": {"r²SCAN": 0.77, "HSE06": 0.67, "DD-PBE0": 0.68, "HISS": 0.57, "HSE06, relaxed": 0.66}, "barrier_eV": {"r²SCAN": 1.07, "HSE06": 1.11, "DD-PBE0": 1.11, "HISS": 1.2, "HSE06, relaxed": 1.15}, "barrier's_range_across_methods": {"eV": 0.12, "percent_of_their_mean": 11}, "repeats": [{"method": "Exact exchange with RPA correlation in our DFT code, on r²SCAN's orbitals, with a screening cutoff of 200 eV and at the same k-point and structures. The program warns of so coarse a mesh, but in one InGaZnO₄ cell a 2×2×2 one moved a level and two barriers of vacancies or H by under 0.01 eV (about 1% of a barrier).", "barrier_eV": 1.09}], "zero-point_change_eV": -0.03, "rates": {"100 °C": {"prefactor_THz": 12.0, "log10_of_the_rate_per_second": {"r²SCAN": -1.4, "HSE06": -1.9, "DD-PBE0": -2.0, "HISS": -3.0, "HSE06, relaxed": -2.4}, "range_in_decades": 1.7}, "250 °C": {"prefactor_THz": 12.0, "log10_of_the_rate_per_second": {"r²SCAN": 2.8, "HSE06": 2.4, "DD-PBE0": 2.3, "HISS": 1.6, "HSE06, relaxed": 2.0}, "range_in_decades": 1.2}, "400 °C": {"prefactor_THz": 12.0, "log10_of_the_rate_per_second": {"r²SCAN": 5.0, "HSE06": 4.8, "DD-PBE0": 4.7, "HISS": 4.1, "HSE06, relaxed": 4.5}, "range_in_decades": 0.9}}, "notes": ["Much of the cell rearranges on the way, so its barrier and prefactor may depend strongly on the cell's size."]}], "barriers_of_the_other_hops_that_were_found,_in_r²SCAN_at_the_lower_cutoff_eV": [1.83], "notes": ["r²SCAN's search also met a minimum 0.36 eV under the start, with the defect 3.2 Å away and 15 of the atoms moved by over 0.5 Å. That may be a gain of the film's own."]}], "note_on_the_runs": "A run of rough relaxations has up to four, with the time of all and the steps of the longest.", "run_times": ["rough r²SCAN relaxations of a search, in our DFT code, 5 runs (174 atoms): 720 to 1,488 s each on 4 vCPUs (AMD EPYC, Intel Xeon).", "rough r²SCAN bands, with their saddles and descents, in our DFT code, 19 runs (174 atoms): 439 to 5,232 s each on 4 vCPUs (AMD EPYC, AMD EPYC 9755, Intel Xeon).", "r²SCAN saddle search and single point, in our DFT code (174 atoms): 726 s on 8 vCPUs (Intel Xeon).", "single points in HSE06, DD-PBE0, HISS, with the search for lower states, in our DFT code, 2 runs (174 atoms): 1,333 to 1,341 s each on 16 vCPUs (AMD EPYC 9755).", "HSE06 saddle search and single point, in our DFT code (174 atoms): 998 s on 16 vCPUs (Intel Xeon).", "r²SCAN relaxation and single point, in our DFT code (174 atoms): 280 s on 8 vCPUs (AMD EPYC 9755).", "HSE06 relaxation and single point, in our DFT code (174 atoms): 744 s on 16 vCPUs (AMD EPYC 9755).", "the whole cell's rough r²SCAN force constants, by finite differences, in our DFT code, 2 runs (174 atoms): 227 to 282 s each on one H100.", "single point with r²SCAN, then the RPA, in our DFT code, 2 runs (174 atoms): 342 to 344 s each on one H100."]}